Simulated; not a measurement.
{"material": "P6₃mc CdS(11-20) on I-42d CuAlS₂(110)", "family": "junctions of semiconductors and insulators", "design": {"substrate": "CuAlS2", "film": "CdS", "fit": 1}, "method": "One abrupt interface between two stoichiometric slabs in vacuum, at 0 K, with the film strained to the substrate. Indices are on the axes of each space group's standard setting. Each crystal was relaxed beforehand in r²SCAN+rVV10 in VASP. The learned potential PET-MAD ranked its faces and endings, and with D3 chose the arrangement, and but for magnetic metals and some other magnets set the film's thinning and inner displacements and each slab's far face, which DFT holds as they are. r²SCAN+rVV10 in our DFT code (PAW, 480 eV, dipole correction) relaxed up to 6 Å on each side of the interface, and the same atoms of each slab alone, for up to three pairs of endings. The values are those of the pair with the highest work of separation less the cost of its two cuts, which is the potential's less what the bare slabs gain in DFT. Band edges are those of the unstrained bulk crystals in HSE06, plus any spin–orbit shift from r²SCAN in VASP, lined up by the atoms' potentials in each slab's middle, and followed to the interface along any field there.", "check_against_measurements": {"summary": "The valence offsets were compared with published measurements on 103 pairs, whatever face was measured, and the conduction offsets on 40, many of them derived from measured gaps. They were 0.91 and 0.93 eV off (root mean square). Half of the valence offsets were within 0.38 eV, but 19 missed by over 1 eV, and the worst by 3.9 eV. Sorted afterwards, those with a face that is said to be made neutral by a partly filled plane, or with a warning of a field, did no better than predicting no change, and those with a gap of over 6 eV were about 1.2 eV off. The work and the dipole are unchecked. About a fifth of the library was added after this comparison: most of its magnets, ordered alloys and semimetals, every crystal of over 24 atoms, and those with Pr, Nd or a noble gas.", "properties": {"valence offset": {"bar": "missed, with a mean error in a change of 0.92 eV, against a bar of 0.35 and 1.76 for predicting no change", "least_change_taken_as_resolved": "0.95 eV"}, "conduction offset": {"bar": "missed, with a mean error in a change of 0.70 eV, against a bar of 0.35 and 1.42 for predicting no change", "least_change_taken_as_resolved": "0.95 eV"}}}, "known_limit": "Our DFT code often warns that a k-mesh, which is shifted off Γ, lacks the crystal's symmetry. For 107 bulk crystals with that warning, the HSE06 gaps were within 0.1 eV of VASP's. Its effect on the slabs is untested.", "warnings": ["Nothing tests how far the two crystals would react in time, or whether this interface could be grown. Other faces, endings or oxygen contents can give very different values."], "substrate": {"formula": "CuAlS2", "space_group": "I-42d", "lattice_lengths_A": [5.277, 5.277, 10.446], "face": "(110)", "cells_in_the_ending": 1, "outer_planes_before_relaxing": "CuAlS₂, CuAlS₂ at 1.9 Å", "on_the_relaxed_bare_face": "each element's outermost atom lies at a depth of 0.0 Å for S, 0.9 Å for Cu and 0.9 Å for Al", "hse06_gap_eV": 3.14, "r2scan_rvv10_gap_without_spin_orbit_coupling_eV": 2.24, "spin_orbit_coupling_included": true, "bare_ionisation_energy_eV": 6.41, "bare_electron_affinity_eV": 3.27}, "film": {"formula": "CdS", "space_group": "P6_3mc", "lattice_lengths_A": [4.149, 4.149, 6.761], "face": "(11-20)", "cells_in_the_ending": 1, "outer_planes_before_relaxing": "Cd₂S₂, Cd₂S₂ at 2.1 Å", "on_the_relaxed_bare_face": "each element's outermost atom lies at a depth of 0.0 Å for S and 0.6 Å for Cd", "note": "The lattice lengths are the unstrained crystal's, and the bare levels the strained film's.", "hse06_gap_eV": 2.19, "r2scan_rvv10_gap_without_spin_orbit_coupling_eV": 1.59, "spin_orbit_coupling_included": true, "bare_ionisation_energy_eV": 6.73, "bare_electron_affinity_eV": 4.54}, "fit": "3 cells of CdS(11-20) on 4 of CuAlS₂(110), with [1-100] along [1-10], in 155.9 Å² and 268 atoms; the film is strained by +3.9% and +3.0% in the plane and −3.5% along its normal", "values": {"valence_offset_eV": -0.83, "conduction_offset_eV": -1.78, "work_of_separation_J_per_m2": 0.45, "shortest_distance_across_A": 2.24, "interface_dipole_eV": -0.51, "alignment": "staggered (type II), with the lower conduction edge in CdS and the higher valence edge in CuAlS₂"}, "standard_errors": {}, "definitions": {"valence_offset_eV": "The film's valence edge less the substrate's.", "conduction_offset_eV": "The film's conduction edge less the substrate's.", "work_of_separation_J_per_m2": "The energy to part the interface into two relaxed slabs, with the film still strained.", "shortest_distance_across_A": "The shortest distance between an atom of the substrate and one of the film.", "interface_dipole_eV": "How far joining raises the film's levels against the substrate's, from where a common vacuum level puts them."}, "search": ["the learned potential PET-MAD, with D3's dispersion, relaxed 32 placings, and has a work of separation of 0.47 J/m² for this one", "CuAlS₂ ends, before relaxing and in one cell of its face, in CuAlS₂, CuAlS₂ at 1.9 Å", "CdS ends, before relaxing and in one cell of its face, in Cd₂S₂, Cd₂S₂ at 2.1 Å"], "other_endings": [], "bonding": "shortest distance across 2.24 Å (S–Al, the film's atom first); contacts within 1.17 times their covalent radii and 0.7 Å of both atoms' shortest: S–Al 1.9 per nm² at 2.24–2.38 Å, S–Cu 1.9 per nm² at 2.30–2.47 Å, Cd–S 3.8 per nm² at 2.54–2.79 Å, Cd–Cu 1.9 per nm² at 2.66–3.15 Å", "structure": {"cell_A": [[4.338, 6.073, 0.0], [-17.0, 12.145, 0.0], [0.0, 0.0, 50.4]], "symbols": "S Cu Al S S Cu Al S S Cu Al S S Cu Al S S Cu Al S S Cu Al S S Cu Al S S Cu Al S S Cu Al S S Cu Al S S Cu Al S S Cu Al S S Cu Al S S Cu Al S S Cu Al S S Cu Al S S Cu Al S S Cu Al S S Cu Al S S Cu Al S S Cu Al S S Cu Al S S Cu Al S S Cu Al S S Cu Al S S Cu Al S S Cu Al S S Cu Al S S Cu Al S S Cu Al S S Cu Al S S Cu Al S S Cu Al S S Cu Al S S Cu Al S S Cu Al S S Cu Al S S Cu Al S S Cu Al S S Cu Al S Cd Cd S S Cd Cd S S Cd Cd S S Cd Cd S S Cd Cd S S Cd Cd S S Cd Cd S S Cd Cd S S Cd Cd S S Cd Cd S S Cd Cd S S Cd Cd S S Cd Cd S S Cd Cd S S Cd Cd S S Cd Cd S S Cd Cd S S Cd Cd S S Cd Cd S S Cd Cd S S Cd Cd S S Cd Cd S S Cd Cd S S Cd Cd S S Cd Cd S S Cd Cd S S Cd Cd S S", "substrate_atoms": 160, "positions_from_the_learned_potential_A": [[-9.5, 11.4, 7.58], [-5.64, 6.25, 8.49], [-3.41, 9.49, 8.5], [-5.28, 8.42, 7.95], [-8.46, 8.26, 9.76], [-1.89, 5.83, 9.6], [-6.37, 9.09, 9.78], [-6.25, 11.36, 9.85], [-5.29, 8.34, 11.65], [-3.12, 9.09, 11.61], [-5.27, 6.08, 11.65], [-9.48, 11.4, 11.68], [-6.29, 11.41, 13.5], [-6.33, 9.11, 13.52], [-2.08, 6.07, 13.52], [-8.49, 8.33, 13.55], [-9.53, 11.37, 15.36], [-5.29, 6.07, 15.39], [-3.12, 9.11, 15.39], [-5.25, 8.37, 15.41], [-8.46, 8.37, 17.23], [-2.08, 6.07, 17.25], [-6.33, 9.11, 17.25], [-6.32, 11.37, 17.28], [-5.28, 8.33, 19.09], [-3.12, 9.11, 19.12], [-5.29, 6.07, 19.12], [-9.5, 11.41, 19.14], [-6.32, 11.39, 20.96], [-6.34, 9.09, 20.97], [-2.07, 6.1, 20.99], [-8.49, 8.34, 20.98], [-9.57, 11.38, 22.96], [-5.31, 6.2, 22.62], [-3.14, 9.04, 22.87], [-5.31, 8.45, 22.89], [-8.52, 8.27, 24.58], [-4.64, 12.13, 24.06], [-6.37, 8.99, 24.85], [-6.46, 11.23, 24.97], [-15.92, 11.4, 7.58], [-7.72, 12.32, 8.49], [-9.83, 9.49, 8.5], [-11.7, 8.42, 7.95], [-10.54, 14.33, 9.76], [-3.97, 11.91, 9.6], [-8.45, 15.16, 9.78], [-12.66, 11.36, 9.85], [-7.37, 14.41, 11.65], [-9.54, 9.09, 11.61], [-7.35, 12.16, 11.65], [-15.9, 11.4, 11.68], [-12.71, 11.41, 13.5], [-8.41, 15.18, 13.52], [-8.5, 6.07, 13.52], [-10.57, 14.4, 13.55], [-11.61, 17.44, 15.36], [-7.37, 12.15, 15.39], [-9.54, 9.11, 15.39], [-11.67, 8.37, 15.41], [-10.54, 14.44, 17.23], [-4.16, 12.15, 17.25], [-8.41, 15.18, 17.25], [-12.74, 11.37, 17.28], [-7.36, 14.4, 19.09], [-9.54, 9.11, 19.12], [-7.37, 12.15, 19.12], [-15.92, 11.41, 19.14], [-12.66, 11.36, 20.9], [-8.37, 15.15, 21.0], [-4.18, 12.14, 20.97], [-10.52, 14.39, 20.97], [-11.66, 17.45, 22.86], [-7.29, 11.98, 22.98], [-9.58, 9.12, 22.8], [-7.3, 14.29, 22.82], [-10.48, 14.5, 24.72], [-11.03, 12.34, 24.8], [-8.3, 15.06, 24.67], [-12.89, 11.16, 24.57], [-1.0, 5.33, 7.58], [-14.14, 12.32, 8.49], [-11.91, 15.57, 8.5], [-13.78, 14.5, 7.95], [0.04, 2.18, 9.76], [-10.39, 11.91, 9.6], [2.13, 3.02, 9.78], [2.25, 5.28, 9.85], [-13.79, 14.41, 11.65], [-11.62, 15.17, 11.61], [-13.77, 12.16, 11.65], [-0.98, 5.32, 11.68], [2.21, 5.33, 13.5], [2.17, 3.04, 13.52], [-10.58, 12.15, 13.52], [0.01, 2.26, 13.55], [-1.03, 5.29, 15.36], [-13.79, 12.15, 15.39], [-11.62, 15.18, 15.39], [-13.75, 14.44, 15.41], [0.04, 2.3, 17.23], [-10.58, 12.15, 17.25], [2.17, 3.04, 17.25], [2.18, 5.29, 17.28], [-13.78, 14.4, 19.09], [-11.62, 15.18, 19.12], [-13.79, 12.15, 19.12], [-1.0, 5.33, 19.14], [2.21, 5.38, 21.0], [2.17, 3.07, 21.07], [-10.53, 12.14, 21.04], [-0.02, 2.28, 20.97], [-0.97, 5.31, 22.8], [-13.83, 12.0, 22.71], [-11.47, 15.19, 22.85], [-13.57, 14.3, 22.78], [0.17, 2.36, 24.38], [-16.88, 12.21, 24.87], [1.94, 3.5, 23.7], [2.4, 5.19, 24.99], [-7.42, 5.33, 7.58], [0.78, 6.25, 8.49], [-1.33, 3.42, 8.5], [-3.2, 2.35, 7.95], [-2.04, 8.26, 9.76], [-12.47, 17.98, 9.6], [0.05, 9.09, 9.78], [-4.16, 5.28, 9.85], [1.13, 8.34, 11.65], [-1.04, 3.02, 11.61], [1.15, 6.08, 11.65], [-7.4, 5.32, 11.68], [-4.21, 5.33, 13.5], [0.09, 9.11, 13.52], [4.34, 6.07, 13.52], [-2.07, 8.33, 13.55], [-3.11, 11.37, 15.36], [1.13, 6.07, 15.39], [-1.04, 3.04, 15.39], [-3.17, 2.3, 15.41], [-2.04, 8.37, 17.23], [4.34, 6.07, 17.25], [0.09, 9.11, 17.25], [-4.24, 5.29, 17.28], [1.14, 8.33, 19.09], [-1.04, 3.04, 19.12], [1.13, 6.07, 19.12], [-7.42, 5.33, 19.14], [-4.17, 5.26, 20.9], [0.16, 9.01, 21.14], [-16.98, 12.16, 21.0], [-2.06, 8.34, 21.0], [-3.05, 11.32, 22.74], [1.24, 5.93, 23.13], [-1.2, 3.07, 22.79], [1.07, 8.33, 23.16], [-2.14, 8.35, 24.74], [-1.89, 5.97, 24.86], [-4.56, 3.43, 24.84], [-4.1, 5.53, 24.39], [0.93, 2.73, 42.22], [-14.2, 11.5, 42.22], [-12.06, 12.54, 42.82], [-16.36, 12.5, 42.82], [3.55, 5.9, 40.82], [-12.02, 14.06, 40.82], [-9.89, 15.51, 40.74], [-14.13, 15.57, 40.74], [1.39, 2.87, 38.7], [-14.19, 11.01, 38.7], [-12.06, 12.45, 38.77], [-16.28, 12.53, 38.76], [3.59, 5.88, 36.75], [-12.0, 14.01, 36.75], [-9.87, 15.46, 36.75], [-14.08, 15.55, 36.75], [1.43, 2.85, 34.75], [-14.16, 10.98, 34.75], [-12.04, 12.43, 34.75], [-16.25, 12.51, 34.75], [3.59, 5.88, 32.75], [-12.0, 14.01, 32.75], [-9.87, 15.46, 32.75], [-14.08, 15.55, 32.75], [1.41, 2.94, 30.75], [-14.1, 11.08, 30.86], [-11.95, 12.44, 30.78], [-16.16, 12.59, 30.86], [3.91, 5.84, 28.77], [-11.98, 14.22, 28.92], [-9.9, 15.68, 28.78], [-14.08, 15.65, 28.73], [1.29, 3.31, 26.78], [-13.87, 11.44, 26.97], [-11.58, 12.53, 27.14], [-15.98, 12.76, 26.91], [-10.4, 10.82, 42.22], [-8.53, 7.45, 42.22], [-6.39, 8.49, 42.82], [-10.69, 8.46, 42.82], [-7.78, 14.0, 40.82], [-6.35, 10.01, 40.82], [-4.23, 11.46, 40.74], [-8.47, 11.52, 40.74], [-9.95, 10.97, 38.7], [-8.53, 6.96, 38.7], [-6.39, 8.4, 38.77], [-10.61, 8.48, 38.76], [-7.74, 13.98, 36.75], [-6.33, 9.96, 36.75], [-4.2, 11.42, 36.75], [-8.42, 11.5, 36.75], [-9.91, 10.94, 34.75], [-8.5, 6.93, 34.75], [-6.37, 8.38, 34.75], [-10.58, 8.47, 34.75], [-7.74, 13.98, 32.75], [-6.33, 9.96, 32.75], [-4.2, 11.42, 32.75], [-8.42, 11.5, 32.75], [-9.91, 10.86, 30.8], [-8.56, 6.91, 30.73], [-6.41, 8.32, 30.77], [-10.68, 8.4, 30.61], [-8.17, 13.84, 28.84], [-6.18, 9.74, 28.67], [-4.24, 11.45, 28.61], [-8.31, 11.27, 28.77], [-10.21, 10.52, 27.36], [-5.11, 12.74, 26.65], [-6.1, 8.01, 26.83], [-11.36, 8.44, 26.59], [-4.73, 6.78, 42.22], [-2.87, 3.4, 42.22], [-0.72, 4.44, 42.82], [-5.03, 4.41, 42.82], [-2.12, 9.95, 40.82], [-0.68, 5.96, 40.82], [1.44, 7.41, 40.74], [-2.8, 7.47, 40.74], [-4.28, 6.92, 38.7], [-2.86, 2.92, 38.7], [-0.73, 4.35, 38.77], [-4.95, 4.44, 38.76], [-2.07, 9.93, 36.75], [-0.66, 5.92, 36.75], [1.47, 7.37, 36.75], [-2.75, 7.45, 36.75], [-4.24, 6.89, 34.75], [-2.83, 2.88, 34.75], [-0.7, 4.33, 34.75], [-4.92, 4.42, 34.75], [-2.07, 9.93, 32.75], [-0.66, 5.92, 32.75], [1.47, 7.37, 32.75], [-2.75, 7.45, 32.75], [-4.29, 6.86, 30.81], [-2.85, 2.96, 30.87], [-0.71, 4.4, 30.66], [-4.99, 4.39, 30.69], [-2.2, 9.84, 28.7], [-0.58, 6.22, 28.8], [1.74, 7.26, 28.98], [-2.84, 7.39, 28.77], [-4.13, 6.39, 26.8], [-2.15, 3.13, 27.6], [-0.78, 4.9, 26.64], [-4.54, 3.76, 27.11]], "relaxed_positions_A": [[-9.5, 11.4, 7.58], [-5.64, 6.25, 8.49], [-3.41, 9.49, 8.5], [-5.28, 8.42, 7.95], [-8.46, 8.26, 9.76], [-1.89, 5.83, 9.6], [-6.37, 9.09, 9.78], [-6.25, 11.36, 9.85], [-5.29, 8.34, 11.65], [-3.12, 9.09, 11.61], [-5.27, 6.08, 11.65], [-9.48, 11.4, 11.68], [-6.29, 11.41, 13.5], [-6.33, 9.11, 13.52], [-2.08, 6.07, 13.52], [-8.49, 8.33, 13.55], [-9.53, 11.37, 15.36], [-5.29, 6.07, 15.39], [-3.12, 9.11, 15.39], [-5.25, 8.37, 15.41], [-8.46, 8.37, 17.23], [-2.08, 6.07, 17.25], [-6.33, 9.11, 17.25], [-6.32, 11.37, 17.28], [-5.28, 8.33, 19.09], [-3.12, 9.11, 19.12], [-5.29, 6.07, 19.12], [-9.5, 11.41, 19.14], [-6.3, 11.4, 20.97], [-6.35, 9.11, 20.97], [-2.08, 6.1, 20.98], [-8.49, 8.33, 20.98], [-9.55, 11.37, 22.95], [-5.34, 6.2, 22.64], [-3.15, 9.04, 22.88], [-5.32, 8.45, 22.91], [-8.52, 8.28, 24.6], [-4.71, 12.12, 24.07], [-6.37, 8.99, 24.86], [-6.51, 11.22, 25.01], [-15.92, 11.4, 7.58], [-7.72, 12.32, 8.49], [-9.83, 9.49, 8.5], [-11.7, 8.42, 7.95], [-10.54, 14.33, 9.76], [-3.97, 11.91, 9.6], [-8.45, 15.16, 9.78], [-12.66, 11.36, 9.85], [-7.37, 14.41, 11.65], [-9.54, 9.09, 11.61], [-7.35, 12.16, 11.65], [-15.9, 11.4, 11.68], [-12.71, 11.41, 13.5], [-8.41, 15.18, 13.52], [-8.5, 6.07, 13.52], [-10.57, 14.4, 13.55], [-11.61, 17.44, 15.36], [-7.37, 12.15, 15.39], [-9.54, 9.11, 15.39], [-11.67, 8.37, 15.41], [-10.54, 14.44, 17.23], [-4.16, 12.15, 17.25], [-8.41, 15.18, 17.25], [-12.74, 11.37, 17.28], [-7.36, 14.4, 19.09], [-9.54, 9.11, 19.12], [-7.37, 12.15, 19.12], [-15.92, 11.41, 19.14], [-12.66, 11.36, 20.9], [-8.38, 15.15, 21.0], [-4.17, 12.14, 20.97], [-10.53, 14.4, 20.98], [-11.66, 17.44, 22.87], [-7.28, 12.0, 22.99], [-9.57, 9.12, 22.8], [-7.3, 14.3, 22.83], [-10.49, 14.51, 24.76], [-10.98, 12.34, 24.81], [-8.32, 15.09, 24.67], [-12.87, 11.19, 24.57], [-1.0, 5.33, 7.58], [-14.14, 12.32, 8.49], [-11.91, 15.57, 8.5], [-13.78, 14.5, 7.95], [0.04, 2.18, 9.76], [-10.39, 11.91, 9.6], [2.13, 3.02, 9.78], [2.25, 5.28, 9.85], [-13.79, 14.41, 11.65], [-11.62, 15.17, 11.61], [-13.77, 12.16, 11.65], [-0.98, 5.32, 11.68], [2.21, 5.33, 13.5], [2.17, 3.04, 13.52], [-10.58, 12.15, 13.52], [0.01, 2.26, 13.55], [-1.03, 5.29, 15.36], [-13.79, 12.15, 15.39], [-11.62, 15.18, 15.39], [-13.75, 14.44, 15.41], [0.04, 2.3, 17.23], [-10.58, 12.15, 17.25], [2.17, 3.04, 17.25], [2.18, 5.29, 17.28], [-13.78, 14.4, 19.09], [-11.62, 15.18, 19.12], [-13.79, 12.15, 19.12], [-1.0, 5.33, 19.14], [2.2, 5.37, 21.01], [2.17, 3.05, 21.04], [-10.53, 12.14, 21.04], [-0.03, 2.27, 20.99], [-0.98, 5.31, 22.79], [-13.85, 12.01, 22.71], [-11.48, 15.19, 22.87], [-13.58, 14.3, 22.78], [0.16, 2.36, 24.4], [-16.9, 12.23, 24.89], [1.92, 3.52, 23.65], [2.38, 5.2, 24.98], [-7.42, 5.33, 7.58], [0.78, 6.25, 8.49], [-1.33, 3.42, 8.5], [-3.2, 2.35, 7.95], [-2.04, 8.26, 9.76], [-12.47, 17.98, 9.6], [0.05, 9.09, 9.78], [-4.16, 5.28, 9.85], [1.13, 8.34, 11.65], [-1.04, 3.02, 11.61], [1.15, 6.08, 11.65], [-7.4, 5.32, 11.68], [-4.21, 5.33, 13.5], [0.09, 9.11, 13.52], [4.34, 6.07, 13.52], [-2.07, 8.33, 13.55], [-3.11, 11.37, 15.36], [1.13, 6.07, 15.39], [-1.04, 3.04, 15.39], [-3.17, 2.3, 15.41], [-2.04, 8.37, 17.23], [4.34, 6.07, 17.25], [0.09, 9.11, 17.25], [-4.24, 5.29, 17.28], [1.14, 8.33, 19.09], [-1.04, 3.04, 19.12], [1.13, 6.07, 19.12], [-7.42, 5.33, 19.14], [-4.18, 5.27, 20.91], [0.14, 9.02, 21.13], [-16.98, 12.15, 21.01], [-2.07, 8.34, 21.01], [-3.08, 11.33, 22.78], [1.21, 5.98, 23.14], [-1.21, 3.06, 22.8], [1.05, 8.34, 23.18], [-2.16, 8.35, 24.76], [-1.89, 5.95, 24.86], [-4.58, 3.42, 24.85], [-4.12, 5.53, 24.41], [0.91, 2.75, 42.24], [-14.22, 11.52, 42.24], [-12.08, 12.57, 42.84], [-16.38, 12.53, 42.84], [3.53, 5.93, 40.84], [-12.04, 14.09, 40.84], [-9.91, 15.54, 40.76], [-14.15, 15.59, 40.76], [1.37, 2.9, 38.72], [-14.21, 11.04, 38.72], [-12.08, 12.48, 38.79], [-16.3, 12.56, 38.78], [3.57, 5.91, 36.77], [-12.02, 14.04, 36.77], [-9.89, 15.49, 36.77], [-14.1, 15.58, 36.77], [1.4, 2.87, 34.77], [-14.18, 11.0, 34.77], [-12.06, 12.45, 34.77], [-16.27, 12.54, 34.77], [3.57, 5.91, 32.77], [-12.02, 14.04, 32.76], [-9.89, 15.49, 32.77], [-14.1, 15.58, 32.77], [1.41, 2.95, 30.74], [-14.1, 11.1, 30.85], [-11.96, 12.46, 30.83], [-16.17, 12.61, 30.89], [3.92, 5.84, 28.78], [-11.98, 14.23, 28.92], [-9.91, 15.69, 28.79], [-14.09, 15.66, 28.74], [1.3, 3.35, 26.75], [-13.88, 11.43, 26.93], [-11.58, 12.49, 27.21], [-15.98, 12.78, 26.92], [-10.42, 10.85, 42.24], [-8.55, 7.47, 42.24], [-6.41, 8.52, 42.84], [-10.71, 8.48, 42.84], [-7.8, 14.02, 40.84], [-6.37, 10.04, 40.84], [-4.25, 11.49, 40.76], [-8.49, 11.55, 40.76], [-9.97, 10.99, 38.72], [-8.55, 6.99, 38.72], [-6.41, 8.43, 38.79], [-10.64, 8.51, 38.78], [-7.76, 14.0, 36.77], [-6.35, 9.99, 36.77], [-4.22, 11.44, 36.77], [-8.44, 11.53, 36.77], [-9.93, 10.97, 34.77], [-8.52, 6.95, 34.77], [-6.39, 8.41, 34.77], [-10.61, 8.49, 34.77], [-7.76, 14.0, 32.77], [-6.35, 9.99, 32.76], [-4.22, 11.44, 32.77], [-8.44, 11.53, 32.77], [-9.93, 10.89, 30.78], [-8.58, 6.93, 30.72], [-6.42, 8.34, 30.8], [-10.7, 8.41, 30.63], [-8.17, 13.86, 28.82], [-6.19, 9.77, 28.68], [-4.24, 11.46, 28.62], [-8.32, 11.27, 28.78], [-10.15, 10.52, 27.25], [-5.09, 12.74, 26.63], [-6.09, 8.01, 26.86], [-11.37, 8.43, 26.58], [-4.75, 6.8, 42.24], [-2.89, 3.43, 42.24], [-0.74, 4.47, 42.84], [-5.05, 4.43, 42.84], [-2.14, 9.98, 40.84], [-0.7, 5.99, 40.84], [1.42, 7.44, 40.76], [-2.82, 7.5, 40.76], [-4.3, 6.95, 38.72], [-2.88, 2.94, 38.72], [-0.75, 4.38, 38.79], [-4.97, 4.46, 38.78], [-2.09, 9.96, 36.77], [-0.68, 5.94, 36.77], [1.44, 7.39, 36.77], [-2.77, 7.48, 36.77], [-4.26, 6.92, 34.77], [-2.85, 2.91, 34.77], [-0.72, 4.36, 34.77], [-4.94, 4.44, 34.77], [-2.09, 9.96, 32.77], [-0.68, 5.94, 32.76], [1.44, 7.39, 32.77], [-2.77, 7.48, 32.77], [-4.32, 6.87, 30.82], [-2.86, 2.97, 30.85], [-0.72, 4.42, 30.69], [-5.01, 4.4, 30.72], [-2.21, 9.85, 28.7], [-0.58, 6.22, 28.81], [1.74, 7.26, 29.0], [-2.84, 7.4, 28.8], [-4.09, 6.42, 26.79], [-2.13, 3.11, 27.58], [-0.81, 4.92, 26.65], [-4.53, 3.76, 27.14]], "largest_force_eV_per_A": 0.026}, "run_times": ["structure search with the learned potential PET-MAD and D3 (268 atoms): 517 s on 16 vCPUs (AMD EPYC).", "r²SCAN+rVV10 potentials and edges of a bulk crystal in our DFT code, 2 runs (4 to 8 atoms): 5 to 6 s each on 16 vCPUs (AMD EPYC, Intel Xeon).", "HSE06 band edges of a bulk crystal in our DFT code, 2 runs (4 to 8 atoms): 15 to 23 s each on 16 vCPUs (AMD EPYC, Intel Xeon).", "r²SCAN+rVV10 relaxation of a slab in our DFT code, 3 runs (108 to 268 atoms): 67 to 915 s each on 16 vCPUs (AMD EPYC).", "r²SCAN+rVV10 single point of a slab in our DFT code (268 atoms): 310 s on 60 vCPUs (AMD EPYC).", "r²SCAN+rVV10 single point of a slab in our DFT code, 2 runs (108 to 160 atoms): 91 to 163 s each on 16 vCPUs (AMD EPYC)."]}